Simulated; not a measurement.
{"series": "The size of Co on a site of Ge in crystals with a gap, at the charge -2", "what_changes": "the host", "about": "These values are gathered from the members' own records, and the series may have further members that aren't given here. A pair of members is compared in the methods that have both. The methods disagree on it if two put it in opposite orders, each by more than any stated margin, and it's otherwise too close to tell if one is within that margin. Signs are counted likewise. A percentage is null where the mean size is within the margin. Agreement between methods doesn't show that they're right.", "quantities": [{"quantity": "the relaxation volume with the Fermi level tied to the valence band's edge, in Å³", "methods_and_checks": ["Plane-wave PAW DFT, from supercells' stresses, with each method on its own lattice. Against measurements, and as a share of their mean size, HSE06 missed the volumes of 12 dopants in Si, Ge, GaAs and diamond by 20% on average, the pressure shifts of 16 levels in Si, Ge, GaAs and InP by 19%, and the traceless dipoles of 6 defects in Si and diamond by 26%, with every clear sign right. Most of those levels' shifts are largely the band's own. No other host was checked, and so no oxide or nitride."], "members": [{"member": "germanium", "note": "This volume may depend on the supercell."}, {"member": "rutile GeO2", "HSE06": 7.6, "DD-r²SCAN": 7.5, "r²SCAN": 7.3}]}]}